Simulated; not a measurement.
{"material": "P6₃/mmc Ru(0001) on Cmc2₁ Mg₂PN₃(100)", "family": "metals on semiconductors and insulators", "design": {"substrate": "Mg2PN3", "film": "Ru", "fit": 1}, "method": "One abrupt interface between two stoichiometric slabs in vacuum, at 0 K, with the film strained to the substrate. Indices are on the axes of each space group's standard setting. Each crystal was relaxed beforehand in r²SCAN+rVV10 in VASP. The learned potential PET-MAD ranked its faces and endings, and with D3 chose the arrangement, and but for magnetic metals and some other magnets set the film's thinning and inner displacements and each slab's far face, which DFT holds as they are. r²SCAN+rVV10 in our DFT code (PAW, 480 eV, dipole correction) relaxed up to 6 Å on each side of the interface, and the same atoms of each slab alone, for up to three pairs of endings. The values are those of the pair with the highest work of separation less the cost of its two cuts, which is the potential's less what the bare slabs gain in DFT. Band edges are those of the unstrained bulk crystals in HSE06, plus any spin–orbit shift from r²SCAN in VASP, lined up by the atoms' potentials in each slab's middle, and followed to the interface along any field there.", "check_against_measurements": {"summary": "The barriers were compared with published measurements on 249 pairs, whatever face was measured and with a pair's two barriers related by its measured gap, and were 0.45 eV off for electrons and 0.53 for holes (root mean square), with the largest misses on wide gaps. Their differences between two substrates under one metal beat predicting none, though for electrons only narrowly without the gaps of over 5 eV, but those between two metals on one substrate didn't: they were 0.44 eV off against 0.38, though 70% of those measured at 0.2 eV or more had the right sign. The works were compared with those of 62 pairs, mostly from liquid drops on ceramics or glass and then raised by 28% (the median by which the solid metals' calculated surface energies exceed their liquids' measured surface tensions), and were 0.76 J/m² too high on average, most of all on nitrides, SiC and diamond, and their differences were worse than predicting none (1.04 against 0.54 J/m²). The dipole is unchecked. Where two metals' barriers were calculated to differ by 0.65 eV or more, the measured difference was typically a third of that, so a ranking of metals is the calculation's, and may not hold in real contacts. The 25 electron barriers that were calculated at 0.6 eV or less, with 1.5 eV or more for holes, were 0.5 eV too low on average. About a fifth of the library was added after this comparison: most of its magnets, ordered alloys and semimetals, every crystal of over 24 atoms, and those with Pr, Nd or a noble gas. Eleven electron barriers with those metals, seven of them Cr's, were then 0.77 eV off, or 0.43 without Cr on BN, which was 2.2 eV too low. Three more were stopped unfinished.", "properties": {"electron barrier": {"bar": "missed, with an error in a change of substrate of 0.63 eV, against a bar of 0.40 and 1.31 for predicting no change", "least_change_taken_as_resolved": "0.65 eV"}, "hole barrier": {"bar": "missed, with an error in a change of substrate of 0.80 eV, against a bar of 0.40 and 1.71 for predicting no change", "least_change_taken_as_resolved": "0.8 eV"}}, "failed": {"a barrier's change between two metals on one substrate": "an error of 0.44 eV, against a bar of 0.40 and 0.38 for predicting no change", "work of separation": "an error in a change of 1.04 J/m², against a bar of 0.45 and 0.54 for predicting no change"}}, "known_limit": "Against measurements of liquid metals on crystals with a gap, this method's works of separation did worse than predicting no change. They are those of ideal, clean faces, and can be many times the measured ones, above all on diamond, SiC and nitrides.", "warnings": ["Nothing tests how far the two crystals would react in time, or whether this interface could be grown. Other faces, endings or oxygen contents can give very different values."], "substrate": {"formula": "Mg2PN3", "space_group": "Cmc2_1", "lattice_lengths_A": [9.699, 5.637, 4.687], "face": "(100)", "cells_in_the_ending": 1, "outer_planes_before_relaxing": "Mg₂N₂, P₂N₂ at 1.6 Å, Mg₂N₂ at 3.1 Å", "on_the_relaxed_bare_face": "each element's outermost atom lies at a depth of 0.0 Å for Mg, 0.1 Å for N and 1.5 Å for P", "hse06_gap_eV": 5.15, "r2scan_rvv10_gap_without_spin_orbit_coupling_eV": 4.32, "spin_orbit_coupling_included": false, "bare_ionisation_energy_eV": 4.45, "bare_electron_affinity_eV": -0.7}, "film": {"formula": "Ru", "space_group": "P6_3/mmc", "lattice_lengths_A": [2.699, 2.699, 4.267], "face": "(0001)", "cells_in_the_ending": 1, "outer_planes_before_relaxing": "Ru, Ru at 2.1 Å", "note": "The lattice lengths are the unstrained crystal's, and the bare levels the strained film's.", "bare_work_function_eV": 5.03}, "fit": "4 cells of Ru(0001) on 1 of Mg₂PN₃(100), with [1-100] along [001], in 26.4 Å² and 72 atoms; the film is strained by +4.4% and +0.2% in the plane and −0.9% along its normal", "values": {"electron_barrier_eV": 3.25, "hole_barrier_eV": 1.9, "work_of_separation_J_per_m2": 1.86, "shortest_distance_across_A": 2.28, "interface_dipole_eV": 2.48}, "standard_errors": {}, "definitions": {"electron_barrier_eV": "The substrate's conduction edge less the Fermi level.", "hole_barrier_eV": "The Fermi level less the substrate's valence edge.", "work_of_separation_J_per_m2": "The energy to part the interface into two relaxed slabs, with the film still strained.", "shortest_distance_across_A": "The shortest distance between an atom of the substrate and one of the film.", "interface_dipole_eV": "How far joining raises the film's levels against the substrate's, from where a common vacuum level puts them."}, "search": ["the learned potential PET-MAD, with D3's dispersion, relaxed 32 placings, and has a work of separation of 1.99 J/m² for this one", "Mg₂PN₃ ends, before relaxing and in one cell of its face, in Mg₂N₂, P₂N₂ at 1.6 Å, Mg₂N₂ at 3.1 Å", "Ru ends, before relaxing and in one cell of its face, in Ru, Ru at 2.1 Å"], "other_endings": [], "bonding": "shortest distance across 2.28 Å (Ru–N, the film's atom first); contacts within 1.17 times their covalent radii and 0.7 Å of both atoms' shortest: Ru–N 7.6 per nm² at 2.28 Å, Ru–Mg 15.1 per nm² at 2.63–2.77 Å", "structure": {"cell_A": [[4.687, 0.0, 0.0], [0.0, 5.637, 0.0], [0.0, 0.0, 43.2]], "symbols": "Mg Mg N N P P N N N N Mg Mg Mg Mg N N P P N N N N Mg Mg Mg Mg N N P P N N N N Mg Mg Mg Mg N N P P N N N N Mg Mg Ru Ru Ru Ru Ru Ru Ru Ru Ru Ru Ru Ru Ru Ru Ru Ru Ru Ru Ru Ru Ru Ru Ru Ru", "substrate_atoms": 48, "positions_from_the_learned_potential_A": [[2.38, 1.9, 6.53], [0.04, 3.74, 6.53], [4.47, 1.73, 6.63], [2.13, 3.91, 6.63], [2.45, 4.71, 8.0], [0.1, 0.93, 8.0], [4.11, 5.02, 8.02], [1.77, 0.61, 8.02], [2.11, 3.92, 9.39], [4.46, 1.71, 9.39], [4.68, 3.76, 9.61], [2.33, 1.88, 9.61], [2.34, 4.7, 11.29], [4.68, 0.94, 11.29], [4.45, 4.53, 11.51], [2.11, 1.11, 11.51], [2.44, 1.91, 12.87], [0.1, 3.73, 12.87], [4.11, 2.2, 12.87], [1.76, 3.44, 12.87], [2.11, 1.11, 14.24], [4.45, 4.53, 14.24], [4.68, 0.94, 14.46], [2.34, 4.7, 14.46], [2.34, 1.88, 16.14], [4.68, 3.75, 16.14], [4.45, 1.71, 16.36], [2.11, 3.93, 16.36], [2.44, 4.72, 17.72], [0.1, 0.91, 17.72], [4.11, 5.02, 17.72], [1.76, 0.62, 17.72], [2.11, 3.93, 19.09], [4.45, 1.71, 19.09], [4.68, 3.76, 19.31], [2.34, 1.88, 19.31], [2.33, 4.7, 20.98], [4.68, 0.94, 20.98], [4.45, 4.53, 21.2], [2.11, 1.1, 21.21], [2.44, 1.9, 22.57], [0.1, 3.74, 22.57], [4.1, 2.21, 22.55], [1.76, 3.43, 22.55], [2.09, 1.05, 23.89], [4.44, 4.59, 23.89], [0.01, 0.96, 24.08], [2.35, 4.68, 24.08], [0.55, 3.53, 36.67], [4.47, 4.94, 34.65], [0.55, 3.53, 32.52], [4.47, 4.97, 30.43], [0.54, 3.59, 28.37], [4.49, 4.78, 26.13], [0.55, 0.71, 36.67], [4.47, 2.12, 34.65], [0.55, 0.71, 32.52], [4.49, 2.09, 30.42], [0.57, 0.64, 28.24], [4.46, 2.2, 26.38], [2.89, 4.94, 36.67], [2.13, 0.71, 34.65], [2.9, 4.94, 32.52], [2.12, 0.67, 30.43], [2.91, 5.0, 28.24], [2.15, 0.87, 26.13], [2.89, 2.12, 36.67], [2.13, 3.53, 34.65], [2.9, 2.12, 32.52], [2.15, 3.56, 30.42], [2.88, 2.05, 28.37], [2.12, 3.45, 26.39]], "relaxed_positions_A": [[2.38, 1.9, 6.53], [0.04, 3.74, 6.53], [4.47, 1.73, 6.63], [2.13, 3.91, 6.63], [2.45, 4.71, 8.0], [0.1, 0.93, 8.0], [4.11, 5.02, 8.02], [1.77, 0.61, 8.02], [2.11, 3.92, 9.39], [4.46, 1.71, 9.39], [4.68, 3.76, 9.61], [2.33, 1.88, 9.61], [2.34, 4.7, 11.29], [4.68, 0.94, 11.29], [4.45, 4.53, 11.51], [2.11, 1.11, 11.51], [2.44, 1.91, 12.87], [0.1, 3.73, 12.87], [4.11, 2.2, 12.87], [1.76, 3.44, 12.87], [2.11, 1.11, 14.24], [4.45, 4.53, 14.24], [4.68, 0.94, 14.46], [2.34, 4.7, 14.46], [2.34, 1.88, 16.14], [4.68, 3.75, 16.14], [4.45, 1.71, 16.36], [2.11, 3.93, 16.36], [2.44, 4.72, 17.72], [0.1, 0.91, 17.72], [4.11, 5.02, 17.72], [1.76, 0.62, 17.72], [2.11, 3.93, 19.09], [4.45, 1.71, 19.09], [4.67, 3.76, 19.31], [2.33, 1.88, 19.31], [2.33, 4.7, 20.99], [4.67, 0.94, 20.99], [4.45, 4.53, 21.21], [2.11, 1.11, 21.21], [2.44, 1.9, 22.59], [0.1, 3.74, 22.59], [4.1, 2.22, 22.57], [1.75, 3.42, 22.57], [2.09, 1.03, 23.9], [4.44, 4.61, 23.9], [0.01, 0.97, 24.09], [2.35, 4.67, 24.09], [0.55, 3.53, 36.69], [4.48, 4.94, 34.67], [0.56, 3.53, 32.54], [4.48, 4.97, 30.43], [0.56, 3.56, 28.38], [4.5, 4.79, 26.17], [0.55, 0.71, 36.69], [4.48, 2.12, 34.67], [0.56, 0.71, 32.54], [4.5, 2.09, 30.43], [0.57, 0.66, 28.27], [4.47, 2.21, 26.41], [2.9, 4.94, 36.69], [2.14, 0.71, 34.67], [2.9, 4.94, 32.54], [2.14, 0.68, 30.43], [2.92, 4.98, 28.27], [2.16, 0.85, 26.17], [2.9, 2.12, 36.69], [2.14, 3.53, 34.67], [2.9, 2.12, 32.54], [2.16, 3.55, 30.43], [2.9, 2.08, 28.38], [2.12, 3.43, 26.41]], "largest_force_eV_per_A": 0.019}, "run_times": ["structure search with the learned potential PET-MAD and D3 (72 atoms): 178 s on 16 vCPUs (Intel Xeon).", "r²SCAN+rVV10 potentials and edges of a bulk crystal in our DFT code (12 atoms): 14 s on 16 vCPUs (Intel Xeon).", "HSE06 band edges of a bulk crystal in our DFT code (12 atoms): 14 s on 16 vCPUs (AMD EPYC).", "r²SCAN+rVV10 relaxation of a slab in our DFT code, 3 runs (24 to 72 atoms): 47 to 218 s each on 16 vCPUs (Intel Xeon).", "r²SCAN+rVV10 single point of a slab in our DFT code, 3 runs (24 to 72 atoms): 32 to 197 s each on 16 vCPUs (Intel Xeon)."]}